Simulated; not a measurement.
{"formula": "Cs2PoS2", "space_group": "Cmc2_1", "property": "band gap", "method": {"name": "HSE06, without phonons or spin–orbit coupling, but for the values that name the coupling", "program": "dft", "known_error": "In our tests on 150 semiconductors to which it gave 1 to 4 eV, HSE06 missed the measured gap by 0.3 eV on average, and was up to about 1 eV too narrow in ionic ones."}, "notes": ["HSE06's band edges were sought on its k-mesh, at points where the ground state's bands lie at or near their edges, and where its own levels pointed to a narrower gap. So a place that symmetry doesn't fix is usually taken from those bands, and is only rough.", "The change that spin–orbit coupling makes to the gap is from HSE06 made self-consistent with it.", "In our tests on 16 gaps under 4 eV, HSE06 with the coupling was 0.2 eV narrower than measured on average, and it can be 1 eV narrower in an ionic crystal.", "Coordinates of k are in the reciprocal axes of the conventional cell.", "The remaining notes are on the crystal's structure and ground state.", "Nearly all the compounds of Po from which the hull is built are copies of like elements' compounds, so a missing competing phase is likelier than usual."], "values": {"band_gap_eV": 1.67, "gap_type": "indirect", "valence_top_at": "near k = (0, 0.92, 0.19)", "conduction_bottom_at": "zone-boundary point k = (0, 1, 0)", "least_direct_gap_eV": 1.75, "least_direct_gap_at": "zone-boundary point k = (0, 1, 0)", "band_gap_with_spin_orbit_eV": 1.55, "least_direct_gap_with_spin_orbit_eV": 1.63}, "structure": {"cell": {"a": 7.678, "b": 11.51, "c": 7.977}, "sites": [["Cs", "4a", 0, 0.0711, 0], ["Cs", "4a", 0, 0.4039, 0.1844], ["Po", "4a", 0, 0.2717, 0.6331], ["S", "8b", 0.2469, 0.3301, 0.8316]], "relaxed_in": "r²SCAN+rVV10", "starting_structure": "a guess, made by putting other elements into another crystal's structure, with its cell estimated from like compounds, by learned potentials and a fit to DFT's volumes"}, "ground_state": {"method": "r²SCAN+rVV10", "program": "dft", "energy_above_hull_meV_per_atom": 0, "band_gap_eV": 1.23, "band_gap_with_spin_orbit_eV": 1.07, "magnetic_order": "none"}, "notes_on_the_results": {"notes": ["At their nearest, the two edges' k-points lie 0.16 Å⁻¹ apart."]}, "run_times": {"this_property": ["HSE06 single point with band energies, 2 runs (10 atoms): 30 s (3×3×3 k-mesh, bands at 4 k-points) and 79 s (48 k-points, bands at 7 k-points) on 16 vCPUs (Intel Xeon).", "HSE06+SOC single point with band energies (10 atoms, 3×3×3 k-mesh, bands at 4 k-points): 4.7 min on 32 vCPUs (Intel Xeon).", "Together these used 3.0 vCPU-hours."]}}